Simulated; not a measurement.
{"subject": "Diffusion of N as an interstitial along the Σ3 (112)[1-10] symmetric tilt boundary of RhAl (CsCl type)", "series": ["Interstitials diffusing along the Σ3 (112)[1-10] symmetric tilt boundary of RhAl (CsCl type), in which the moving element changes", "Diffusion of N as an interstitial along grain boundaries of RhAl (CsCl type), in which the boundary changes"], "method": "Plane-wave PAW r²SCAN, at a cutoff of 510 eV, with no spin–orbit coupling, zero-point energy, tunnelling or entropy. The periodic cell has 192 sites and one defect, 9.9 Å from its images. Its size is fixed, as are the atoms at its second boundary, 14.8 Å away. The perfect crystal's cell has 128 sites, and meshes that are about as dense. A learned potential proposed the defect's forms and the hops between them, some of several atoms at once, within about 4.5 Å of the boundary. An optimiser of ours then relaxed on r²SCAN's forces the forms that might be lowest, and the forms and saddles of the lowest routes, aiming at 0.03 eV/Å, on 4 k-points and with a Gaussian smearing of 0.25 eV. Those runs had no spin. Hops in which atoms pass from site to site in a ring round the cell, or that take an antisite about half its width from the rest of the defect, were left out. Each relaxed hop was traced from end to end, in steps that move no atom by more than about 1 Å, so a short one may have no points but its ends and its top. No frequencies were calculated. Each energy is a single point on 22 k-points, with a search for lower electronic states, extrapolated from a smearing of 0.15 eV. There the program solves a few k-points and interpolates to the rest, and the search's trials take a coarser mesh. The other methods are such single points on r²SCAN's deciding structures, on 22 k-points, scaled to their own volume of RhAl: PBEsol (480 eV, lengths × 0.9977) and RPBE (480 eV, lengths × 1.0142). Lengths, charges and moments are r²SCAN's. A route is a chain of hops that carries N on without end, at least partly along the named direction, and its migration barrier is its highest point over that defect's lowest form. Each migration barrier counts from the lowest state in its own cell, so where the boundary binds the mover it can have a higher one than the crystal and still carry more.", "known_errors": "In random cases without a gap, a second search, twice as hard and on another potential, changed the easiest direction's value by 0.03 eV on average (2% of the mean value), and by over 0.1 eV in 4 of 32, and the other direction's by 0.02 eV on average (1% of the mean value), and by over 0.1 eV in 3 of 32. In tests, mostly of metals' grain boundaries, a new search in a cell of about twice the area changed the easiest direction's value by 0.15 eV on average (8% of the mean value), and by over 0.1 eV in 7 of 12, and the other direction's by 0.13 eV on average (6% of the mean value), and by over 0.1 eV in 3 of 11. One ordered boundary or interface at 0 K isn't a real one, which is more disordered and has many routes.", "lab_check": "Too few measurements could be compared to pass or fail our migration barriers in conducting compounds. The mean error of r²SCAN was 1.56 eV for 3 loosely measured activation energies of guests in films of TiN (205% of their size, with all of ours too high). Such measurements disagree widely, and a film may have open gaps between its grains.", "clean_boundary": {"method": "r²SCAN", "crystal": "CsCl type", "sigma": 3, "disorientation_deg": 60.0, "energy_J_m2": 0.646, "excess_volume_A": 0.18, "work_of_separation_J_m2": 3.93, "roomiest_hole_radius_A": 1.9, "roomiest_hole_radius_in_the_bulk_A": 1.67, "repeat_in_coincidence_cells": 1, "found_by": "A search of 1,212 trials on interatomic potentials, ranked by the learned PET-MAD, varied the grains' slide, the boundary's number of atoms and its repeat, at the crystal's composition. r²SCAN relaxed the lowest candidates, and this is the lowest of those that ended soundly, or the simplest that ties with it."}, "in_the_perfect_crystal": [{"defect": "N as an interstitial", "searched": {"PET-MAD": {"starts": 23, "forms": 2, "paths": 31}, "r²SCAN": {"forms": 2, "paths": 5, "further_tops_looked_at": 2}}, "forms": [{"form": "A", "N": {"neighbours_A": {"Al": [1.78, 1.78], "Rh": [2.2, 2.2, 2.2, 2.2]}, "next_atom_beyond_those_A": 3.31, "Voronoi_volume_A3": 8.6, "Bader_charge_e": -1.81}, "over_the_lowest_form_eV": {"r²SCAN": 0.0}}, {"form": "B", "N": {"neighbours_A": {"Rh": [1.96, 1.96], "Al": [1.99, 1.99, 1.99, 2.0]}, "next_atom_beyond_those_A": 3.32, "Voronoi_volume_A3": 7.8, "Bader_charge_e": -2.17}, "over_the_lowest_form_eV": {"r²SCAN": 0.16}}], "main_hops": [{"hop": 1, "between_forms": ["B", "A"], "atoms_that_move_A": [["N", 1.48]], "N_at_the_top": {"neighbours_A": {"Al": [1.86, 1.86, 2.33, 2.34], "Rh": [1.96, 1.96]}, "next_atom_beyond_those_A": 2.98, "Voronoi_volume_A3": 8.4, "Bader_charge_e": -1.95}, "top_over_its_two_ends_eV": {"r²SCAN": [0.07, 0.23]}, "top_over_the_lowest_form_eV": {"r²SCAN": 0.23}}], "lowest_route_in_any_direction": {"hops_in_a_repeat": 4, "repeat_A": 2.98, "highest_hop": 1, "migration_barrier_eV": {"r²SCAN": 0.23, "PBEsol": 0.12, "RPBE": 0.15}}}], "at_the_boundary": [{"defect": "N as an interstitial", "searched": {"PET-MAD": {"starts": 80, "forms": 14, "paths": 170}, "r²SCAN": {"forms": 4, "paths": 5, "further_tops_looked_at": 4}}, "forms": [{"form": "A", "N": {"height_A": 0.0, "neighbours_A": {"Al": [1.88, 1.92, 1.92], "Rh": [2.07, 2.07]}, "next_atom_beyond_those_A": 2.64, "Voronoi_volume_A3": 8.7, "Bader_charge_e": -2.04}, "over_the_lowest_form_eV": {"r²SCAN": 0.0}}, {"form": "B", "N": {"height_A": 0.0, "neighbours_A": {"Al": [1.82, 1.82], "Rh": [2.15, 2.15, 2.32, 2.33]}, "next_atom_beyond_those_A": 3.36, "Voronoi_volume_A3": 9.1, "Bader_charge_e": -1.82}, "over_the_lowest_form_eV": {"r²SCAN": 0.82}}, {"form": "C", "N": {"height_A": 1.15, "neighbours_A": {"Al": [1.8, 1.81], "Rh": [2.09, 2.17, 2.18, 2.35]}, "next_atom_beyond_those_A": 3.23, "Voronoi_volume_A3": 8.7, "Bader_charge_e": -1.77}, "over_the_lowest_form_eV": {"r²SCAN": 1.2}}], "main_hops": [{"hop": 1, "between_forms": ["A", "A"], "atoms_that_move_A": [["N", 0.86]], "N_at_the_top": {"height_A": 0.0, "neighbours_A": {"Al": [1.93, 1.93, 2.07, 2.13], "Rh": [2.04, 2.04]}, "next_atom_beyond_those_A": 3.16, "Voronoi_volume_A3": 8.3, "Bader_charge_e": -2.14}, "top_over_its_two_ends_eV": {"r²SCAN": [0.05, 0.05]}, "top_over_the_lowest_form_eV": {"r²SCAN": 0.05}}, {"hop": 2, "between_forms": ["A", "A"], "atoms_that_move_A": [["N", 3.35]], "N_at_the_top": {"height_A": 0.96, "neighbours_A": {"Al": [1.82, 2.02, 2.03], "Rh": [2.02, 2.02]}, "next_atom_beyond_those_A": 2.56, "Voronoi_volume_A3": 8.8, "Bader_charge_e": -2.04}, "top_over_its_two_ends_eV": {"r²SCAN": [1.54, 1.54]}, "top_over_the_lowest_form_eV": {"r²SCAN": 1.54}}, {"hop": 3, "between_forms": ["A", "B"], "atoms_that_move_A": [["N", 2.22]], "N_at_the_top": {"height_A": 0.0, "neighbours_A": {"Al": [1.76, 1.76, 2.27], "Rh": [1.97]}, "next_atom_beyond_those_A": 2.81, "Voronoi_volume_A3": 10.1, "Bader_charge_e": -1.89}, "top_over_its_two_ends_eV": {"r²SCAN": [1.79, 0.96]}, "top_over_the_lowest_form_eV": {"r²SCAN": 1.79}}, {"hop": 4, "between_forms": ["B", "C"], "atoms_that_move_A": [["N", 2.83]], "N_at_the_top": {"height_A": 0.0, "neighbours_A": {"Rh": [1.99, 1.99, 2.03], "Al": [2.01, 2.32, 2.33]}, "next_atom_beyond_those_A": 2.79, "Voronoi_volume_A3": 9.1, "Bader_charge_e": -1.62}, "top_over_its_two_ends_eV": {"r²SCAN": [1.08, 0.7]}, "top_over_the_lowest_form_eV": {"r²SCAN": 1.9}}, {"hop": 5, "between_forms": ["A", "C"], "atoms_that_move_A": [["N", 2.52]], "N_at_the_top": {"height_A": 1.49, "neighbours_A": {"Al": [1.84, 1.9], "Rh": [1.96, 1.99]}, "next_atom_beyond_those_A": 2.34, "Voronoi_volume_A3": 9.0, "Bader_charge_e": -1.84}, "top_over_its_two_ends_eV": {"r²SCAN": [1.91, 0.71]}, "top_over_the_lowest_form_eV": {"r²SCAN": 1.91}}], "lowest_route_along_[1-10]": {"hops_in_a_repeat": 2, "repeat_A": {"[1-10]": 4.21, "[11-1]": 0.0}, "highest_hop": 2, "migration_barrier_eV": {"r²SCAN": 1.54, "PBEsol": 1.4, "RPBE": 1.34}}, "lowest_route_along_[11-1]": {"hops_in_a_repeat": 3, "repeat_A": {"[1-10]": 4.21, "[11-1]": 5.16}, "highest_hop": 5, "migration_barrier_eV": {"r²SCAN": 1.91, "PBEsol": 1.77, "RPBE": 1.67}}}], "result": {"in the perfect crystal": {"migration_barrier_eV": {"r²SCAN": 0.23, "PBEsol": 0.12, "RPBE": 0.15}}, "along [1-10]": {"migration_barrier_eV": {"r²SCAN": 1.54, "PBEsol": 1.4, "RPBE": 1.34}}, "along [11-1]": {"migration_barrier_eV": {"r²SCAN": 1.91, "PBEsol": 1.77, "RPBE": 1.67}}, "segregation_energy_eV_negative_if_bound": {"r²SCAN": -2.07, "PBEsol": -1.99, "RPBE": -1.84}, "easiest_top_over_the_lowest_state_in_the_perfect_crystal_eV": {"r²SCAN": -0.54, "PBEsol": -0.6, "RPBE": -0.5}, "easiest_direction_less_the_perfect_crystal_eV": {"r²SCAN": 1.3, "PBEsol": 1.28, "RPBE": 1.18}, "agreement": "The methods agree on the sign. In r²SCAN, PBEsol and RPBE the migration barrier is higher along the boundary. They span 0.12 eV, or 9% of the largest.", "with_the_segregation_energy_counted": {"about": "That difference plus the segregation energy is the change in the activation energy of the flux that this defect carries, while it's dilute and in equilibrium with the perfect crystal. A strongly bound one soon fills its sites, and then gains less. Another defect may carry more.", "easiest_direction_less_the_perfect_crystal_eV": {"r²SCAN": -0.77, "PBEsol": -0.72, "RPBE": -0.65}, "agreement": "The methods agree on the sign. In r²SCAN, PBEsol and RPBE that flux has a lower activation energy along the boundary. They span 0.12 eV, or 16% of the largest."}, "log10_rates": {"about": "The common logarithm of (kT/h) exp(−E/kT), per second, with that migration barrier as E. The prefactor is assumed, and entropies and correlation are left out, so it may be off by a few powers of ten. It's for a defect that is already there.", "at_100_C": {"easiest direction": {"r²SCAN": -7.9, "PBEsol": -6.0, "RPBE": -5.2, "spread": 2.7}, "perfect crystal": {"r²SCAN": 9.8, "PBEsol": 11.3, "RPBE": 10.9, "spread": 1.5}}, "at_400_C": {"easiest direction": {"r²SCAN": 1.6, "PBEsol": 2.7, "RPBE": 3.1, "spread": 1.5}, "perfect crystal": {"r²SCAN": 11.4, "PBEsol": 12.2, "RPBE": 12.0, "spread": 0.8}}}}, "structures": {"of": "N as an interstitial, at the boundary, relaxed in r²SCAN", "cell_A": [[8.4246, 5.159, 0.0], [-8.4246, 5.159, 0.0], [0.0, 0.0, 29.5467]], "boundary_at_z_A": 14.77, "symbols": "Al Rh Al Rh Rh Al Al Rh Al Rh Rh Al Al Rh Al Rh Rh Al Al Rh Al Rh Rh Al Al Rh Al Rh Al Rh Al Rh Al Rh Rh Al Rh Al Rh Al Rh Al Rh Al Al Rh Al Rh Al Rh Al Rh Al Rh Al Rh Al Rh Rh Al Rh Al Rh Al Rh Al Al Rh Al Rh Al Rh Al Rh Al Rh Rh Al Rh Al Rh Al Rh Al Rh Al Al Rh Al Rh Al Rh Al Rh Al Rh Al Rh Al Rh Rh Al Rh Al Rh Al Rh Al Al Rh Al Rh Al Rh Al Rh Al Rh Rh Al Rh Al Rh Al Rh Al Rh Al Al Rh Al Rh Al Rh Al Rh Al Rh Al Rh Al Rh Rh Al Rh Al Rh Al Rh Al Al Rh Al Rh Al Rh Al Rh Al Rh Rh Al Rh Al Rh Al Rh Al Rh Al Al Rh Al Rh Al Rh Al Rh Al Rh Al Rh Al Rh Rh Al Rh Al Rh Al Rh Al N", "lowest_form_A": [[-2.11, 5.2, 0.0], [-2.11, 7.79, 0.0], [-4.21, 6.93, 1.34], [-4.21, 9.49, 1.37], [-4.21, 9.49, 28.17], [-4.21, 6.93, 28.21], [2.11, 0.04, 0.0], [2.11, 2.63, 0.0], [0.0, 1.77, 1.34], [0.0, 4.33, 1.37], [0.0, 4.33, 28.17], [0.0, 1.77, 28.21], [2.11, 5.2, 0.0], [2.11, 7.79, 0.0], [0.0, 6.93, 1.34], [0.0, 9.49, 1.37], [0.0, 9.49, 28.17], [0.0, 6.93, 28.21], [6.32, 5.2, 0.0], [6.32, 7.79, 0.0], [4.21, 6.93, 1.34], [4.21, 9.49, 1.37], [4.21, 9.49, 28.17], [4.21, 6.93, 28.21], [-2.1, 8.62, 2.48], [-2.1, 6.05, 2.51], [-4.21, 5.18, 3.72], [-4.21, 7.75, 3.77], [-2.1, 6.89, 4.94], [-2.1, 9.47, 4.95], [-4.21, 8.61, 6.17], [-4.21, 6.02, 6.17], [-2.1, 5.16, 7.38], [-2.1, 7.74, 7.38], [-4.2, 9.46, 8.59], [-4.21, 6.87, 8.59], [-2.1, 6.01, 9.8], [-2.1, 8.6, 9.82], [-4.2, 7.72, 10.98], [-4.21, 10.3, 11.03], [-2.1, 9.43, 12.25], [-2.1, 6.87, 12.28], [-4.19, 5.98, 13.38], [-4.2, 8.55, 13.42], [-2.09, 10.27, 14.77], [-2.13, 7.7, 14.77], [-4.2, 8.55, 16.13], [-4.19, 5.98, 16.16], [-2.1, 6.87, 17.27], [-2.11, 9.43, 17.29], [-4.21, 10.3, 18.52], [-4.2, 7.72, 18.57], [-2.1, 8.6, 19.73], [-2.1, 6.01, 19.74], [-4.21, 6.87, 20.96], [-4.2, 9.46, 20.96], [-2.1, 5.16, 22.17], [-2.1, 7.74, 22.17], [-4.21, 6.02, 23.38], [-4.21, 8.61, 23.38], [-2.1, 9.47, 24.6], [-2.1, 6.89, 24.61], [-4.21, 7.75, 25.78], [-4.21, 5.18, 25.82], [-2.11, 6.05, 27.04], [-2.1, 8.62, 27.07], [2.11, 3.46, 2.48], [2.11, 0.9, 2.51], [0.0, 0.02, 3.72], [0.0, 2.59, 3.77], [2.11, 1.73, 4.94], [2.11, 4.31, 4.95], [0.0, 3.45, 6.16], [0.0, 0.86, 6.17], [2.11, 0.0, 7.38], [2.11, 2.58, 7.38], [0.0, 4.3, 8.58], [0.01, 1.72, 8.59], [2.11, 0.85, 9.81], [2.11, 3.44, 9.81], [0.01, 2.58, 11.0], [0.0, 5.15, 11.01], [2.11, 4.27, 12.2], [2.12, 1.71, 12.29], [0.01, 0.83, 13.39], [-0.02, 3.34, 13.45], [2.27, 5.07, 14.77], [2.26, 2.4, 14.77], [-0.02, 3.34, 16.1], [0.01, 0.83, 16.15], [2.12, 1.71, 17.26], [2.11, 4.27, 17.34], [0.0, 5.15, 18.54], [0.01, 2.58, 18.55], [2.11, 3.44, 19.74], [2.11, 0.86, 19.73], [0.0, 1.72, 20.95], [0.0, 4.3, 20.96], [2.11, 0.0, 22.17], [2.11, 2.58, 22.17], [0.0, 0.86, 23.37], [0.0, 3.45, 23.38], [2.11, 4.31, 24.6], [2.11, 1.73, 24.61], [0.0, 2.59, 25.77], [0.0, 0.02, 25.82], [2.11, 0.9, 27.04], [2.11, 3.46, 27.07], [2.11, 8.62, 2.48], [2.11, 6.05, 2.51], [0.0, 5.18, 3.72], [0.0, 7.75, 3.77], [2.11, 6.89, 4.94], [2.11, 9.47, 4.95], [0.0, 8.61, 6.17], [0.0, 6.02, 6.17], [2.11, 5.16, 7.38], [2.11, 7.74, 7.37], [0.01, 9.46, 8.59], [0.0, 6.88, 8.59], [2.11, 6.02, 9.79], [2.11, 8.6, 9.82], [0.0, 7.74, 10.99], [0.01, 10.31, 11.04], [2.12, 9.43, 12.25], [2.13, 6.87, 12.26], [0.01, 6.05, 13.3], [-0.0, 8.56, 13.43], [2.12, 10.24, 14.77], [2.12, 7.69, 14.77], [-0.0, 8.56, 16.12], [0.01, 6.05, 16.24], [2.13, 6.87, 17.28], [2.12, 9.43, 17.29], [0.01, 10.31, 18.51], [0.0, 7.74, 18.56], [2.11, 8.6, 19.73], [2.11, 6.02, 19.76], [0.0, 6.88, 20.96], [0.01, 9.46, 20.96], [2.11, 5.16, 22.17], [2.11, 7.74, 22.17], [0.0, 6.02, 23.38], [0.0, 8.61, 23.38], [2.11, 9.47, 24.6], [2.11, 6.89, 24.61], [0.0, 7.75, 25.78], [0.0, 5.18, 25.82], [2.11, 6.06, 27.04], [2.11, 8.62, 27.07], [6.32, 8.62, 2.48], [6.32, 6.05, 2.51], [4.22, 5.18, 3.72], [4.21, 7.75, 3.77], [6.32, 6.89, 4.94], [6.32, 9.47, 4.95], [4.22, 8.61, 6.17], [4.22, 6.02, 6.17], [6.32, 5.16, 7.38], [6.32, 7.74, 7.38], [4.22, 9.46, 8.59], [4.22, 6.88, 8.59], [6.33, 6.01, 9.81], [6.33, 8.6, 9.82], [4.22, 7.73, 10.98], [4.22, 10.3, 11.04], [6.33, 9.43, 12.26], [6.32, 6.86, 12.29], [4.22, 5.98, 13.38], [4.22, 8.55, 13.42], [6.25, 10.27, 14.77], [6.23, 7.66, 14.77], [4.22, 8.55, 16.12], [4.22, 5.99, 16.16], [6.32, 6.86, 17.26], [6.33, 9.43, 17.29], [4.22, 10.3, 18.51], [4.22, 7.73, 18.56], [6.33, 8.6, 19.73], [6.33, 6.01, 19.74], [4.22, 6.88, 20.96], [4.22, 9.46, 20.96], [6.32, 5.16, 22.17], [6.32, 7.74, 22.17], [4.22, 6.02, 23.38], [4.22, 8.61, 23.38], [6.32, 9.47, 24.6], [6.32, 6.89, 24.61], [4.21, 7.75, 25.78], [4.22, 5.18, 25.82], [6.32, 6.05, 27.04], [6.32, 8.62, 27.07], [0.43, 4.65, 14.77]], "top_of_the_easiest_route_A": [[-2.11, 5.2, 0.0], [-2.11, 7.79, 0.0], [-4.21, 6.93, 1.34], [-4.21, 9.49, 1.37], [-4.21, 9.49, 28.17], [-4.21, 6.93, 28.21], [2.11, 0.04, 0.0], [2.11, 2.63, 0.0], [0.0, 1.77, 1.34], [0.0, 4.33, 1.37], [0.0, 4.33, 28.17], [0.0, 1.77, 28.21], [2.11, 5.2, 0.0], [2.11, 7.79, 0.0], [0.0, 6.93, 1.34], [0.0, 9.49, 1.37], [0.0, 9.49, 28.17], [0.0, 6.93, 28.21], [6.32, 5.2, 0.0], [6.32, 7.79, 0.0], [4.21, 6.93, 1.34], [4.21, 9.49, 1.37], [4.21, 9.49, 28.17], [4.21, 6.93, 28.21], [-2.1, 8.61, 2.47], [-2.1, 6.04, 2.5], [-4.21, 5.16, 3.72], [-4.21, 7.73, 3.77], [-2.1, 6.86, 4.93], [-2.1, 9.44, 4.94], [-4.21, 8.57, 6.16], [-4.21, 5.99, 6.16], [-2.1, 5.12, 7.37], [-2.1, 7.7, 7.37], [-4.21, 9.41, 8.57], [-4.2, 6.82, 8.57], [-2.1, 5.96, 9.79], [-2.1, 8.54, 9.8], [-4.2, 7.66, 10.95], [-4.21, 10.24, 11.02], [-2.11, 9.37, 12.23], [-2.11, 6.8, 12.28], [-4.19, 5.88, 13.36], [-4.21, 8.46, 13.37], [-2.11, 10.29, 14.77], [-2.18, 7.71, 14.76], [-4.34, 8.63, 16.1], [-4.22, 6.04, 16.14], [-2.12, 6.9, 17.25], [-2.13, 9.46, 17.28], [-4.16, 10.39, 18.57], [-4.22, 7.78, 18.55], [-2.11, 8.64, 19.73], [-2.1, 6.06, 19.75], [-4.21, 6.92, 20.96], [-4.2, 9.5, 20.99], [-2.1, 5.2, 22.18], [-2.1, 7.78, 22.18], [-4.21, 6.06, 23.39], [-4.21, 8.64, 23.39], [-2.1, 9.5, 24.61], [-2.1, 6.91, 24.61], [-4.21, 7.77, 25.78], [-4.21, 5.2, 25.83], [-2.11, 6.06, 27.04], [-2.1, 8.63, 27.07], [2.11, 3.45, 2.47], [2.11, 0.88, 2.5], [0.0, 0.0, 3.72], [0.0, 2.57, 3.77], [2.11, 1.7, 4.93], [2.11, 4.28, 4.94], [0.0, 3.42, 6.16], [0.0, 0.83, 6.16], [2.11, -0.04, 7.35], [2.11, 2.54, 7.36], [0.0, 4.25, 8.57], [0.0, 1.66, 8.57], [2.11, 0.78, 9.77], [2.11, 3.38, 9.78], [0.0, 2.5, 10.95], [0.01, 5.09, 11.02], [2.11, 4.2, 12.2], [2.11, 1.6, 12.14], [-0.0, 0.72, 13.36], [0.01, 3.3, 13.37], [2.12, 5.23, 14.61], [2.11, 2.21, 14.49], [0.15, 3.47, 16.1], [0.02, 0.88, 16.14], [2.11, 1.75, 17.27], [2.12, 4.51, 17.63], [-0.03, 5.23, 18.57], [0.02, 2.62, 18.55], [2.11, 3.48, 19.82], [2.11, 0.9, 19.75], [0.01, 1.76, 20.96], [-0.0, 4.34, 20.99], [2.11, 0.04, 22.18], [2.11, 2.62, 22.2], [0.0, 0.9, 23.39], [0.0, 3.48, 23.39], [2.11, 4.34, 24.61], [2.11, 1.75, 24.62], [0.0, 2.61, 25.78], [0.0, 0.04, 25.83], [2.11, 0.91, 27.05], [2.11, 3.47, 27.07], [2.11, 8.61, 2.47], [2.11, 6.04, 2.5], [0.0, 5.16, 3.72], [0.0, 7.73, 3.77], [2.11, 6.86, 4.93], [2.11, 9.44, 4.94], [0.0, 8.57, 6.16], [0.0, 5.99, 6.16], [2.11, 5.12, 7.36], [2.11, 7.7, 7.36], [0.0, 9.41, 8.57], [0.0, 6.83, 8.58], [2.11, 5.96, 9.78], [2.11, 8.53, 9.81], [-0.0, 7.66, 10.98], [0.0, 10.23, 11.01], [2.11, 9.34, 12.23], [2.11, 6.8, 12.25], [0.01, 5.92, 13.4], [-0.02, 8.47, 13.42], [2.12, 10.16, 14.77], [2.12, 7.69, 14.77], [-0.02, 8.6, 16.12], [0.01, 6.06, 16.2], [2.12, 6.97, 17.3], [2.11, 9.48, 17.3], [-0.01, 10.36, 18.5], [-0.01, 7.8, 18.57], [2.11, 8.65, 19.75], [2.11, 6.12, 19.85], [0.0, 6.93, 20.98], [0.0, 9.51, 20.96], [2.11, 5.21, 22.2], [2.11, 7.8, 22.21], [0.0, 6.06, 23.39], [0.0, 8.64, 23.39], [2.11, 9.5, 24.61], [2.11, 6.92, 24.62], [0.0, 7.77, 25.78], [0.0, 5.2, 25.83], [2.11, 6.06, 27.04], [2.11, 8.63, 27.07], [6.32, 8.61, 2.47], [6.32, 6.04, 2.5], [4.21, 5.16, 3.72], [4.21, 7.73, 3.77], [6.32, 6.86, 4.93], [6.32, 9.44, 4.94], [4.22, 8.57, 6.16], [4.22, 5.99, 6.16], [6.32, 5.12, 7.37], [6.32, 7.7, 7.37], [4.22, 9.41, 8.57], [4.22, 6.83, 8.58], [6.32, 5.96, 9.79], [6.32, 8.54, 9.8], [4.23, 7.66, 10.98], [4.22, 10.23, 11.01], [6.34, 9.37, 12.23], [6.33, 6.8, 12.28], [4.22, 5.92, 13.4], [4.25, 8.47, 13.42], [6.34, 10.29, 14.78], [6.4, 7.71, 14.76], [4.25, 8.6, 16.12], [4.22, 6.07, 16.2], [6.35, 6.9, 17.25], [6.36, 9.46, 17.28], [4.24, 10.36, 18.5], [4.23, 7.8, 18.57], [6.34, 8.64, 19.73], [6.33, 6.06, 19.75], [4.22, 6.93, 20.98], [4.22, 9.51, 20.96], [6.33, 5.2, 22.18], [6.32, 7.78, 22.18], [4.22, 6.06, 23.39], [4.22, 8.65, 23.39], [6.32, 9.5, 24.61], [6.32, 6.91, 24.61], [4.22, 7.77, 25.78], [4.22, 5.2, 25.83], [6.32, 6.06, 27.04], [6.32, 8.63, 27.07], [2.12, 3.8, 15.74]]}, "run_times": ["search for forms and paths on the learned potential PET-MAD (193 atoms): 1,268 s on 16 vCPUs (Intel Xeon).", "r²SCAN relaxations of forms, paths and saddles in the DFT code, 12 runs (193 atoms): 91 to 2,227 s each on 16 vCPUs (AMD EPYC, Intel Xeon).", "search for forms and paths on the learned potential PET-MAD, 15 runs (129 to 193 atoms): 3 to 684 s each on 8 vCPUs (AMD EPYC, Intel Xeon).", "r²SCAN single point, with a search for lower electronic states, in the DFT code, 11 runs (129 to 193 atoms): 33 to 67 s each on one H100.", "PBEsol stresses of the perfect crystal, for its lattice, in the DFT code (2 atoms): 10 s on 16 vCPUs (AMD EPYC).", "PBEsol single point, with a search for lower electronic states, in the DFT code, 8 runs (128 to 193 atoms): 21 to 35 s each on one H100.", "RPBE stresses of the perfect crystal, for its lattice, in the DFT code (2 atoms): 8 s on 16 vCPUs (AMD EPYC).", "RPBE single point, with a search for lower electronic states, in the DFT code, 8 runs (128 to 193 atoms): 22 to 34 s each on one H100.", "r²SCAN single point, with a search for lower electronic states, in the DFT code, 2 runs (128 to 192 atoms): 904 to 2,092 s each on 16 vCPUs (Intel Xeon).", "r²SCAN relaxations of forms, paths and saddles in the DFT code, 10 runs (129 atoms): 108 to 2,912 s each on 8 vCPUs (AMD EPYC, Intel Xeon)."]}